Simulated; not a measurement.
{"series": "Thermal ALD from MoBr4 and (CH3)3CNH2", "what_changes": "the film or its face", "about": "These values are gathered from the members' own records, and the series may have further members that aren't given here. A pair of members is compared in the methods that have both. The methods disagree on it if two put it in opposite orders, each by more than any stated margin, and it's otherwise too close to tell if one is within that margin. Signs are counted likewise. A percentage is null where the mean size is within the margin. Agreement between methods doesn't show that they're right.", "quantities": [{"quantity": "the lowest temperature at which the precursor by itself goes on depositing its metal, or a carbide, nitride, oxide or phosphide of it, in K", "methods_and_checks": ["Our own mean-field simulations of thermal ALD on one face of the film, every 25 °C from 50 to 650 °C, with rate constants from plane-wave DFT: rev-vdW-DF2's structures and vibrations, and each functional's single points. Doses are 10 Pa of the precursor for 2 s and 100 Pa of each co-reactant for 10 s. optB88-vdW is close kin to rev-vdW-DF2, and RPBE has no dispersion, which can give a molecule a false barrier to landing. The model has only the film's own surface and buries free carbon only where a quantity says so, so it can miss the decomposition that ends a real window. It assumes that by-products never return, so that an uphill cycle can run, that a dose of Si or B limits itself, and that just one layer of a compound film can react in a cycle, and mixes freely. It also assumes that H and a co-reactant's own species don't crowd the precursor's, though in DFT's layers they do. Many windows rest on that, so a note gives rev-vdW-DF2's value with shared crowding where it differs. Each cycle has its own list of steps, whose choice can change a carbon-bearing precursor's growth hundreds of times, and decide whether there is any. A full layer can jam, since a step's products need their whole size in it, which can give a false lack of growth. Growth can be very sensitive to those sizes: making one residue 7% smaller cut one cycle's a hundredfold, and giving fragments that differ only in H their own sizes, in place of one, moved some onsets by over 200 K, in several functionals alike. Growth counts as the film's where it's near its composition, the precursor doesn't go on depositing with its residues, and no one foreign solid stays favoured, with over one atom a nm² of its foreign elements on the face, through all the doses (in unlimited growth, the precursor's) of the last cycle, or of most of the last ones where they swing. One usually is after some dose, so a real film may be impure. Growth doesn't count as self-limited where a longer dose of the precursor, or of a co-reactant with Al or Zn, was found to raise the deposit steeply, to several layers. All four functionals put every checked deposition from a halide, a carbonyl or RuO4 too far uphill, by about half of its enthalpy's mean size, so a lack of growth, or etching, may be false even where they agree. This model missed our pass mark against published processes (70% of each outcome right, and temperatures within 50 K, better than guessing their median and 75% in order). So did an earlier version, whose cases guided its changes. It ran at its own doses, on flat faces, and is fitted to no case, but wasn't built blind to any. Growth counted, self-limited or not, at any temperature that the paper tried, unless one foreign solid stayed favoured. The figures are rev-vdW-DF2's. Its new cases are too few for a pass. Of 6 processes that grew the metal, it grew it in 3, but all of those are just old cases with one more dose. In 6 that grew an oxide or a nitride, it grew no metal, but nothing else either. For 7 precursors, its temperatures of decomposition were a mean 219 K from the published ones (42% of the absolute temperature; +162 K with its sign), or 120 K (23%; +40 K) if their carbon can become graphite, against 85 K for guessing their median. Many of the published ones are only upper bounds, and one is disputed. On the old cases, which are no test of the changes, it grew the metal in 19 of the 24 that did (RPBE in 4, and rev-vdW-DF2 in 2 if every adsorbate crowds every other), and wrongly in 3 of the 11 that didn't. It was off by 78 K (16%; +58 K) in 18 lowest reported temperatures of growth, against 47 K for guessing, and by 267 K (50%; +255 K) in 8 of decomposition, or 126 K (24%; +37 K) with graphite, against 86 K. Temperatures outside 50 to 650 °C count as those ends, and without graphite 9 of the 15 precursors didn't decompose below 650 °C. Most of the processes that grew the metal burn the ligands of Ru, Rh or Ir, and none confirms the model's growth from a chloride, or of a silicide or an aluminide. The model also missed our pass mark on published processes for Co, Cu, Ni, Pt, W and four nitrides, with no silicide or aluminide among them. They were listed beforehand, but the model was then changed after runs on closely related cycles, and a few weren't calculated. In rev-vdW-DF2 it grew the metal in 13 of 15 that did (7 if every adsorbate crowds every other, and 4 in RPBE), though two of those were only a Cu precursor's own decomposition. The count stayed at 13 until more of nitrogen's steps were added, which made it 14, but that came after these results had been seen, so the gain is no test. It grew the metal in just 2 of 12 more that had been set aside as poorer tests. It grew a conducting nitride in 2 of 10 that did, and only from 450 °C. Of 28 that gave an oxide, another nitride or nothing, it wrongly grew the conductor in 11 (4 with that crowding), and nothing in 14. With O₂ or O₃ as the only co-reactant, all 12 processes of Co, Cu, Ni and W really gave oxides, but it gave the metal in 7. It was off by a mean 122 K (23% of the absolute temperature; +89 K with its sign) in 11 lowest reported temperatures of growth, most of all on the nitrides, against 79 K for guessing their median. In 11 temperatures of decomposition, many only bounds and none on Cu or Ni, it was off by 264 K (51%; +264 K), or 135 K (26%; +84 K) with graphite, against 66 K. Those figures count as 650 °C the 2 that didn't grow below that, and the 7 that didn't decompose (1 with graphite)."], "members": [{"member": "Mo(110)", "note": "None up to 923 K in RPBE.", "rev-vdW-DF2": 723.0, "r²SCAN+rVV10": 823.0, "optB88-vdW": 748.0}, {"member": "β-Mo₂N(001)", "note": "None up to 923 K in RPBE. On a nitride the model has only some of the states through which a real cycle may run, and the metal has to lose its halogens and organic ligands before it joins the film. That can decide the outcome, so a lack of growth may be false. Any metal from the precursor by itself grows at this compound face's rates, though it would soon cover the face, so such growth may be false.", "rev-vdW-DF2": 623.0, "r²SCAN+rVV10": 748.0, "optB88-vdW": 648.0}], "agreement": {"margin": 25.0, "all methods": {"on_each_member's_sign": {"agree": 2, "disagree": 0}, "on_each_pair's_order": {"agree": 1, "disagree": 0}}, "r²SCAN+rVV10 against rev-vdW-DF2": {"on_each_member's_sign": {"agree": 2, "disagree": 0}, "on_each_pair's_order": {"agree": 1, "disagree": 0}, "mean_difference": 112.0, "mean_absolute_difference_as_percent_of_the_mean_size": 16.7, "mean_absolute_difference_in_changes_between_members_as_percent_of_their_mean_size": 25.0}, "optB88-vdW against rev-vdW-DF2": {"on_each_member's_sign": {"agree": 2, "disagree": 0}, "on_each_pair's_order": {"agree": 1, "disagree": 0}, "mean_difference": 25.0, "mean_absolute_difference_as_percent_of_the_mean_size": 3.7, "mean_absolute_difference_in_changes_between_members_as_percent_of_their_mean_size": 0.0}}}, {"quantity": "the width of the film's window of self-limited growth up to 400 °C, in K (25 for each temperature in it)", "methods_and_checks": ["Our own mean-field simulations of thermal ALD on one face of the film, every 25 °C from 50 to 650 °C, with rate constants from plane-wave DFT: rev-vdW-DF2's structures and vibrations, and each functional's single points. Doses are 10 Pa of the precursor for 2 s and 100 Pa of each co-reactant for 10 s. optB88-vdW is close kin to rev-vdW-DF2, and RPBE has no dispersion, which can give a molecule a false barrier to landing. The model has only the film's own surface and buries free carbon only where a quantity says so, so it can miss the decomposition that ends a real window. It assumes that by-products never return, so that an uphill cycle can run, that a dose of Si or B limits itself, and that just one layer of a compound film can react in a cycle, and mixes freely. It also assumes that H and a co-reactant's own species don't crowd the precursor's, though in DFT's layers they do. Many windows rest on that, so a note gives rev-vdW-DF2's value with shared crowding where it differs. Each cycle has its own list of steps, whose choice can change a carbon-bearing precursor's growth hundreds of times, and decide whether there is any. A full layer can jam, since a step's products need their whole size in it, which can give a false lack of growth. Growth can be very sensitive to those sizes: making one residue 7% smaller cut one cycle's a hundredfold, and giving fragments that differ only in H their own sizes, in place of one, moved some onsets by over 200 K, in several functionals alike. Growth counts as the film's where it's near its composition, the precursor doesn't go on depositing with its residues, and no one foreign solid stays favoured, with over one atom a nm² of its foreign elements on the face, through all the doses (in unlimited growth, the precursor's) of the last cycle, or of most of the last ones where they swing. One usually is after some dose, so a real film may be impure. Growth doesn't count as self-limited where a longer dose of the precursor, or of a co-reactant with Al or Zn, was found to raise the deposit steeply, to several layers. All four functionals put every checked deposition from a halide, a carbonyl or RuO4 too far uphill, by about half of its enthalpy's mean size, so a lack of growth, or etching, may be false even where they agree. This model missed our pass mark against published processes (70% of each outcome right, and temperatures within 50 K, better than guessing their median and 75% in order). So did an earlier version, whose cases guided its changes. It ran at its own doses, on flat faces, and is fitted to no case, but wasn't built blind to any. Growth counted, self-limited or not, at any temperature that the paper tried, unless one foreign solid stayed favoured. The figures are rev-vdW-DF2's. Its new cases are too few for a pass. Of 6 processes that grew the metal, it grew it in 3, but all of those are just old cases with one more dose. In 6 that grew an oxide or a nitride, it grew no metal, but nothing else either. For 7 precursors, its temperatures of decomposition were a mean 219 K from the published ones (42% of the absolute temperature; +162 K with its sign), or 120 K (23%; +40 K) if their carbon can become graphite, against 85 K for guessing their median. Many of the published ones are only upper bounds, and one is disputed. On the old cases, which are no test of the changes, it grew the metal in 19 of the 24 that did (RPBE in 4, and rev-vdW-DF2 in 2 if every adsorbate crowds every other), and wrongly in 3 of the 11 that didn't. It was off by 78 K (16%; +58 K) in 18 lowest reported temperatures of growth, against 47 K for guessing, and by 267 K (50%; +255 K) in 8 of decomposition, or 126 K (24%; +37 K) with graphite, against 86 K. Temperatures outside 50 to 650 °C count as those ends, and without graphite 9 of the 15 precursors didn't decompose below 650 °C. Most of the processes that grew the metal burn the ligands of Ru, Rh or Ir, and none confirms the model's growth from a chloride, or of a silicide or an aluminide. The model also missed our pass mark on published processes for Co, Cu, Ni, Pt, W and four nitrides, with no silicide or aluminide among them. They were listed beforehand, but the model was then changed after runs on closely related cycles, and a few weren't calculated. In rev-vdW-DF2 it grew the metal in 13 of 15 that did (7 if every adsorbate crowds every other, and 4 in RPBE), though two of those were only a Cu precursor's own decomposition. The count stayed at 13 until more of nitrogen's steps were added, which made it 14, but that came after these results had been seen, so the gain is no test. It grew the metal in just 2 of 12 more that had been set aside as poorer tests. It grew a conducting nitride in 2 of 10 that did, and only from 450 °C. Of 28 that gave an oxide, another nitride or nothing, it wrongly grew the conductor in 11 (4 with that crowding), and nothing in 14. With O₂ or O₃ as the only co-reactant, all 12 processes of Co, Cu, Ni and W really gave oxides, but it gave the metal in 7. It was off by a mean 122 K (23% of the absolute temperature; +89 K with its sign) in 11 lowest reported temperatures of growth, most of all on the nitrides, against 79 K for guessing their median. In 11 temperatures of decomposition, many only bounds and none on Cu or Ni, it was off by 264 K (51%; +264 K), or 135 K (26%; +84 K) with graphite, against 66 K. Those figures count as 650 °C the 2 that didn't grow below that, and the 7 that didn't decompose (1 with graphite)."], "members": [{"member": "Mo(110)", "note": "Up to 400 °C the film is etched as MoBr3 in only some functionals (375 to 400 °C in RPBE), so that may be their error. At 375 °C that gas's vapour pressure is about 1e-4 Pa in rev-vdW-DF2, 1e-6 Pa in r²SCAN+rVV10, 1e-5 Pa in optB88-vdW and 1e7 Pa in RPBE.", "rev-vdW-DF2": 0.0, "r²SCAN+rVV10": 0.0, "optB88-vdW": 0.0, "RPBE": 0.0}, {"member": "β-Mo₂N(001)", "note": "On a nitride the model has only some of the states through which a real cycle may run, and the metal has to lose its halogens and organic ligands before it joins the film. That can decide the outcome, so a lack of growth may be false. In rev-vdW-DF2 a deposit of another composition grows at 350 to 650 °C, which doesn't count as the film. At 350 °C the solids gain 0 N for each Mo. Any metal from the precursor by itself grows at this compound face's rates, though it would soon cover the face, so such growth may be false.", "rev-vdW-DF2": 0.0, "r²SCAN+rVV10": 0.0, "optB88-vdW": 0.0, "RPBE": 0.0}], "agreement": {"margin": 25.0, "all methods but RPBE": {"on_each_member's_sign": {"agree": 0, "disagree": 0, "too_close_to_tell": 2}, "on_each_pair's_order": {"agree": 0, "disagree": 0, "too_close_to_tell": 1}}, "all methods": {"on_each_member's_sign": {"agree": 0, "disagree": 0, "too_close_to_tell": 2}, "on_each_pair's_order": {"agree": 0, "disagree": 0, "too_close_to_tell": 1}}, "r²SCAN+rVV10 against rev-vdW-DF2": {"on_each_member's_sign": {"agree": 0, "disagree": 0, "too_close_to_tell": 2}, "on_each_pair's_order": {"agree": 0, "disagree": 0, "too_close_to_tell": 1}, "mean_difference": 0.0, "mean_absolute_difference_as_percent_of_the_mean_size": null, "mean_absolute_difference_in_changes_between_members_as_percent_of_their_mean_size": null}, "optB88-vdW against rev-vdW-DF2": {"on_each_member's_sign": {"agree": 0, "disagree": 0, "too_close_to_tell": 2}, "on_each_pair's_order": {"agree": 0, "disagree": 0, "too_close_to_tell": 1}, "mean_difference": 0.0, "mean_absolute_difference_as_percent_of_the_mean_size": null, "mean_absolute_difference_in_changes_between_members_as_percent_of_their_mean_size": null}, "RPBE against rev-vdW-DF2": {"on_each_member's_sign": {"agree": 0, "disagree": 0, "too_close_to_tell": 2}, "on_each_pair's_order": {"agree": 0, "disagree": 0, "too_close_to_tell": 1}, "mean_difference": 0.0, "mean_absolute_difference_as_percent_of_the_mean_size": null, "mean_absolute_difference_in_changes_between_members_as_percent_of_their_mean_size": null}}}]}